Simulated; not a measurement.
{"formula": "Zr5GeBi3", "space_group": "P6_3/mcm", "property": "orbital make-up of the electronic states", "method": {"name": "r²SCAN, with Löwdin's projections of the states", "program": "our DFT code", "known_error": "In our tests on 61 crystals, our DFT code and VASP agreed within 0.05 eV on a centre and 1 point on a share nine times in ten, but another choice of orbitals often changes a share by 10 to 60% of itself, and typically moves a centre by 0.1 eV, or by 0.3 for an early metal's d and 0.7 for a metal's p."}, "notes": ["Our DFT code projects the states on free atoms' orbitals, made orthogonal by Löwdin's method, and our own script averages over energy, so counts and shares are approximate.", "A shell's centre is the mean energy of the middle 80% of its filled states, over all its element's atoms, and its marks are the means around their 10% and 90% points. Its count includes its share of the bonds, so a formally empty shell has one too.", "Energies are from the Fermi level, and states are counted down to −17 eV. A shell may have gaps between its marks, so its centre is a mean and needn't be a level. Weight in a distant band can pull a mark far out, and the centre too.", "Densities of states are of both spins, and are converged to about 5%, except beside narrow peaks and in dips. Those at the Fermi level are averaged over about 0.1 eV, so beside a steep edge they take in its tail.", "The rest of the states lies in shells that aren't named, such as most elements' outer s, or in no orbital, as between the atoms. Most metals' empty p shells aren't projected on, so their neighbours' counts and shares take in part of that weight.", "These states are calculated without spin–orbit coupling, which would split Bi 6p."], "values": {"filled_shells": {"Zr 4d": {"electrons_per_atom": 3.3, "centre_eV": -2.31, "lower_mark_eV": -6.2, "upper_mark_eV": -0.5}, "Ge 4s": {"electrons_per_atom": 1.3, "centre_eV": -9.42, "lower_mark_eV": -10.4, "upper_mark_eV": -6.4}, "Ge 4p": {"electrons_per_atom": 2.9, "centre_eV": -3.36, "lower_mark_eV": -6.2, "upper_mark_eV": -1.5}, "Bi 6s": {"electrons_per_atom": 1.6, "centre_eV": -12.09, "lower_mark_eV": -12.8, "upper_mark_eV": -9.8}, "Bi 6p": {"electrons_per_atom": 3.5, "centre_eV": -3.91, "lower_mark_eV": -5.6, "upper_mark_eV": -2.1}}, "states_at_the_fermi_level_per_eV_per_atom": 0.53, "mean_states_per_eV_per_atom_in_ranges_from_the_fermi_level": {"−1.5 to 0 eV": 0.55, "−0.3 to 0 eV": 0.4, "0 to 0.3 eV": 0.58, "0 to 1.5 eV": 0.85}, "shares_at_the_fermi_level_percent": {"Zr 4d": 81, "Bi 6p": 7, "Ge 4p": 3, "Bi 6s": 1, "the rest": 7}, "states_at_the_fermi_level_per_eV_per_atom_of_its_element": {"Zr 4d": 0.77, "Ge 4s": 0.007, "Ge 4p": 0.16, "Bi 6s": 0.021, "Bi 6p": 0.11}}, "structure": {"cell": {"a": 8.829, "c": 5.959}, "sites": [["Zr", "4d", "1/3", "2/3", 0], ["Zr", "6g", 0.2601, 0, 0.25], ["Ge", "2b", 0, 0, 0], ["Bi", "6g", 0.6061, 0, 0.25]], "relaxed_in": "r²SCAN", "starting_structure": "a guess, made by putting other elements into another crystal's structure, and relaxing or resizing it with learned potentials"}, "ground_state": {"method": "r²SCAN", "program": "our DFT code", "energy_above_hull_meV_per_atom": 0, "magnetic_order": "none"}, "notes_on_the_results": {"notes": ["Within 1.5 eV of the Fermi level the density of states, per eV and atom and averaged over about 0.1 eV, is highest (1.34) at +1.25 eV. Within 1.5 eV of the Fermi level it is lowest (0.34) at −0.55 eV."]}, "run_times": {"this_property": ["Our DFT code, r²SCAN single point with density of states (18 atoms, 150 k-points, 891-point k-mesh for the density of states): 34 s on 16 vCPUs (AMD EPYC)."]}}